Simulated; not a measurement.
{"title": "Diffusion of Li through WC, as an interstitial", "series": ["Guests in WC, between the sites", "Li in conducting carbides, between the sites"], "method": "Plane-wave PAW DFT in our DFT code, in a neutral periodic cell of the ideal crystal, of fixed size, at 0 K, with no zero-point energy or spin–orbit coupling. The learned potentials PET-MAD-S 1.6 and PET-OMat-S 1.0 proposed starting structures, and give none of the values. r²SCAN relaxed them with quicker settings: a 2×2×2 k-mesh, a smearing of 0.2 eV, coarser grids, larger cores for a host's late metals, and plane waves that fade out around 390 eV. r²SCAN's energies are single points at those structures, on a 6×6×6 mesh (interpolated from a coarser one) with that cutoff at 390 eV and a search for lower electronic and magnetic states, and are extrapolated from a smearing of 0.1 eV to none. PBEsol, RPBE and optB86b-vdW gave single points on the coarse mesh, with spin only where r²SCAN has moments and with those structures stretched to each one's own lattice, and take r²SCAN's correction for the mesh.", "search": "As the barrier was high, each potential led a search of its own. In the one that is kept, the potential found 6 forms and tried 56 paths between them. Over both, r²SCAN made 24 relaxations, screened the saddles that could matter by single points, and made 13 climbing-image elastic bands, from bent starts. No saddle's vibrations were calculated. The search lets the guest push out a host atom that stays near, but adds no other defect to the ideal crystal. This is diffusion through the perfect lattice, while in a real film grain boundaries are often much faster.", "definitions": "The migration barrier is the highest saddle of the lowest path found on which the guest can travel without end, over the defect's lowest form. The highest saddle over the guest's own element is the solution energy plus the barrier. The guest comes from body-centred cubic Li. The host's formation energy takes its carbon from diamond. A relaxation volume is by how much the defect would swell the crystal at a fixed shape (which the bulk modulus also assumes), and directions are on the conventional cell's three axes.", "known_errors": "Interstitials' barriers in compounds haven't been checked against measurements. In tests, a final mesh 1.6 times as dense moved 9 barriers by 0.01 eV on average (0.4% of their size, and 0.03 eV at most), and 21 vacancies' formation energies by 0.03 eV on average (1.4% of their size, and 0.13 eV at most). Cells of twice the size moved 14 barriers by 0.09 eV on average (3.0% of their size, and 0.39 eV at most), and 12 vacancies' formation energies by 0.07 eV on average (2.3% of their size, and 0.29 eV at most). VASP in our DFT code's place moved 7 barriers by 0.01 eV on average (0.3% of their size, and 0.02 eV at most), and 4 vacancies' formation energies by 0.01 eV on average (0.3% of their size, and 0.02 eV at most). The search can miss a lower path or form. Of 53 routes that a test searched again, twice as hard and with other potentials, 4 ended with a saddle or a resting form over 0.1 eV lower, and 2 with one that much higher, by up to 23% of the barrier. ", "host": {"name": "WC", "structure": "WC type", "space_group": "P-6m2 (187)", "r²SCAN lattice constants, Å": [2.913, 2.913, 2.836], "r²SCAN bulk modulus, GPa": 404, "supercell": "128 sites, at least 11.34 Å from their images", "formation energy, eV per atom": {"r²SCAN": -0.23, "PBEsol": -0.25, "RPBE": -0.2, "optB86b-vdW": -0.25}, "r²SCAN mean Bader charges, e": {"W": 1.49, "C": -1.49}, "r²SCAN chemical potentials, in eV from the pure elements'": {"W-rich": {"W": 0.0, "C": -0.46}, "C-rich": {"W": -0.46, "C": 0.0}}}, "values": {"migration barrier, eV": {"r²SCAN": 5.45, "PBEsol": 4.94, "RPBE": 4.94, "optB86b-vdW": 5.06}, "solution energy, eV": {"r²SCAN": 2.54, "PBEsol": 2.56, "RPBE": 2.67, "optB86b-vdW": 2.55}, "highest saddle over the guest's own element, eV": {"r²SCAN": 7.99, "PBEsol": 7.5, "RPBE": 7.61, "optB86b-vdW": 7.61}, "directions": "That barrier is for travel within the (0 0 1) plane or any equivalent.", "migration barrier in all three dimensions (an upper bound), eV": {"r²SCAN": 5.64, "PBEsol": 5.67, "RPBE": 5.48, "optB86b-vdW": 5.56}, "agreement": "r²SCAN, PBEsol, RPBE and optB86b-vdW put the migration barrier from 4.94 to 5.45 eV, a spread of 9% of r²SCAN's value."}, "rates": {"about": "Each is log₁₀ of a rate in s⁻¹, as ν exp(−E/kT) with that functional's energy. ν is 23 THz, the frequency in a sine-shaped well of the limiting hop's r²SCAN height, length and mass. That leaves out the entropy and the number of equivalent hops, which can add two or more decades, and an error of 0.1 eV is 0.75 decades at 400 °C.", "one interstitial's passages over the highest saddle": {"100 °C": {"r²SCAN": -60.2, "PBEsol": -53.3, "RPBE": -53.3, "optB86b-vdW": -55.0}, "400 °C": {"r²SCAN": -27.4, "PBEsol": -23.6, "RPBE": -23.6, "optB86b-vdW": -24.5}, "800 °C": {"r²SCAN": -12.2, "PBEsol": -9.8, "RPBE": -9.8, "optB86b-vdW": -10.4}}}, "the lowest form, in r²SCAN": {"form": "The guest lies off the sites, 1.68 Å from the nearest.", "guest's nearest atoms' distances, Å": {"C": [1.76, 1.76, 1.76], "W": [2.26, 2.26, 2.26, 2.26, 2.26, 2.26]}, "guest's Bader charge, e": 0.74, "guest's Bader volume, Å³": 1.8, "guest's moment, μB": 0.0, "relaxation volume, Å³": 5.7, "atoms around the guest (x y z from it, Å)": "C 1.52 0.88 0.00; C 0.00 -1.76 0.00; C -1.52 0.88 0.00; W 1.50 -0.87 1.45; W 1.50 -0.87 -1.45; W 0.00 1.73 1.45; W -1.50 -0.87 1.45; W -1.50 -0.87 -1.45; W 0.00 1.73 -1.45; C -1.46 0.84 2.84; C 0.00 -1.69 2.84; C 1.46 0.85 2.84; C -1.46 0.84 -2.84; C 0.00 -1.69 -2.84; C 1.46 0.85 -2.84; C 2.92 -1.69 0.00; C -2.92 -1.69 0.00; C 0.00 3.37 0.00"}, "the highest saddle, in r²SCAN": {"on a hop in which": "the guest moves 1.63 Å and an atom of C moves 1.58 Å", "guest's nearest atoms' distances, Å": {"C": [1.77], "W": [2.2, 2.2, 2.27, 2.27]}, "guest's Bader charge, e": 0.73, "guest's Bader volume, Å³": 2.2, "guest's moment, μB": 0.0, "relaxation volume, Å³": 7.7, "atoms around the guest (x y z from it, Å)": "C -0.13 1.76 0.00; W -0.20 -1.60 1.49; W -0.20 -1.60 -1.49; W 1.35 1.05 1.49; W 1.35 1.05 -1.49; W -1.67 1.00 1.46; W -1.67 1.00 -1.46; C 1.24 -2.34 0.00; C 2.72 0.19 0.00; C -0.18 0.16 2.83; C -0.18 0.16 -2.83; C -1.63 -2.37 0.00; C 1.26 2.71 0.00; C -3.07 0.17 0.00; C -1.62 2.69 0.00; W 2.72 -1.51 1.42; W 2.72 -1.51 -1.42"}, "path": {"about": "Energies here are r²SCAN's with the quicker settings, over form A, which is the lowest with the final ones. These hops can be repeated without end, and each round advances the guest by 2.91 Å along [1 0 0] on average.", "forms": {"A": {"energy, eV": 0.0, "form": "The guest lies off the sites, 1.68 Å from the nearest."}, "B": {"energy, eV": 5.38, "form": "The guest is on a site of C, 0.12 Å from its centre. An atom of C (1.7 Å from the guest) lies off the sites, 1.71 Å from an atom of C."}}, "hops": [{"from": "A", "to": "B", "in which": "the guest moves 1.63 Å and an atom of C moves 1.58 Å", "top, eV": 5.38}, {"from": "B", "to": "A", "in which": "the guest moves 1.63 Å and an atom of C moves 1.58 Å", "top, eV": 5.38}]}, "run_times": ["r²SCAN relaxation of the perfect supercell, in our DFT code (128 atoms): 47 s on 16 vCPUs (AMD EPYC).", "r²SCAN single points at the full cutoff, on the fine mesh with a search for lower electronic states, and on the coarse mesh, in our DFT code, 4 runs (128 to 129 atoms): 503 to 1,367 s each on 16 vCPUs (AMD EPYC, Intel Xeon).", "single points in PBEsol, RPBE, optB86b-vdW, in our DFT code, 2 runs (128 to 129 atoms): 96 to 384 s each on 8 vCPUs (AMD EPYC).", "relaxations of a reference crystal or molecule in each functional, in our DFT code, 8 runs (1 to 8 atoms): 4 to 17 s each on 8 vCPUs (AMD EPYC).", "a search for forms and paths with the learned potential PET-OMat-S 1.0, which only proposes structures (129 atoms): 5,012 s on 8 vCPUs (AMD EPYC).", "a stretch of the search for the lowest path, which is many r²SCAN relaxations and elastic bands, in our DFT code, 4 runs (129 atoms): 1,202 to 3,803 s each on 16 vCPUs (Intel Xeon).", "a search for forms and paths with the learned potential PET-MAD-S 1.6, which only proposes structures (129 atoms): 1,203 s on 8 vCPUs (AMD EPYC)."]}